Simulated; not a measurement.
{"subject": "Diffusion of N along the Σ3 (112)[1-10] symmetric tilt boundary of Ir (fcc)", "series": ["Solutes and the host's own atoms diffusing along the Σ3 (112)[1-10] symmetric tilt boundary of Ir (fcc), in which the moving element changes", "Diffusion of N along grain boundaries of Ir (fcc), in which the boundary changes", "Diffusion of N along the Σ3 (112)[1-10] symmetric tilt boundary of metals, in which the host changes"], "method": "Plane-wave PAW r²SCAN, at a cutoff of 570 eV, with no spin–orbit coupling, zero-point energy, tunnelling or entropy. The periodic cell has 128 sites and one defect, 8.6 Å from its images. Its size is fixed, as are the atoms at its second boundary, 12.8 Å away. The perfect crystal's cell has 108 sites, and meshes that are about as dense. A learned potential proposed the defect's forms and the hops between them, some of several atoms at once, within about 4.5 Å of the boundary. An optimiser of ours then relaxed on r²SCAN's forces the forms that might be lowest, and the forms and saddles of the lowest routes, aiming at 0.03 eV/Å, on 5 k-points and with a Gaussian smearing of 0.25 eV. Those runs had no spin. Hops in which atoms pass from site to site in a ring round the cell were left out. Each relaxed hop was traced from end to end, in steps that move no atom by more than about 1 Å, so a short one may have no points but its ends and its top. No frequencies were calculated. Each energy is a single point on 31 k-points, with a search for lower electronic states, extrapolated from a smearing of 0.15 eV. There the program solves a few k-points and interpolates to the rest, and the search's trials take a coarser mesh. The other methods are such single points on r²SCAN's deciding structures, on 31 k-points, scaled to their own volume of Ir: PBEsol (480 eV, lengths × 0.9959) and RPBE (480 eV, lengths × 1.011). Lengths, charges and moments are r²SCAN's. A route is a chain of hops that carries N on without end, at least partly along the named direction, and its migration barrier is its highest point over that defect's lowest form. Each activation energy counts from the lowest state in its own cell, so where the boundary binds the mover it can have a higher one than the crystal and still carry more. An activation energy adds the cost of forming that defect from the lowest state of N in the same cell, with the host's atoms taken from or given to the perfect crystal. N was made to travel only as an interstitial.", "known_errors": "In random cases without a gap, a second search, twice as hard and on another potential, changed the easiest direction's value by 0.03 eV on average (2% of the mean value), and by over 0.1 eV in 4 of 32, and the other direction's by 0.02 eV on average (1% of the mean value), and by over 0.1 eV in 3 of 32. In tests, mostly of metals' grain boundaries, a new search in a cell of about twice the area changed the easiest direction's value by 0.15 eV on average (8% of the mean value), and by over 0.1 eV in 7 of 12, and the other direction's by 0.13 eV on average (6% of the mean value), and by over 0.1 eV in 3 of 11. One ordered boundary or interface at 0 K isn't a real one, which is more disordered and has many routes.", "lab_check": "This sort missed its lab check, of activation energies in metals. Differences between guests in one metal were off by 0.41 eV, or 148% of their measured size. Differences between metals' self-diffusion were off by 0.50 eV, or 54% of their measured size. Most guests' measurements are of the triple product, which includes segregation, and were compared with the route's top over the guest in the perfect crystal. The median of three of our higher-energy boundaries stood for a polycrystal. Each was taken in its easiest direction, though a real polycrystal needs the harder ones too.", "clean_boundary": {"method": "r²SCAN", "crystal": "fcc", "sigma": 3, "disorientation_deg": 60.0, "energy_J_m2": 0.97, "excess_volume_A": 0.23, "work_of_separation_J_m2": 4.98, "roomiest_hole_radius_A": 2.07, "roomiest_hole_radius_in_the_bulk_A": 1.92, "repeat_in_coincidence_cells": 1, "found_by": "A search of 2,336 trials on interatomic potentials, ranked by the learned PET-MAD, varied the grains' slide, the boundary's number of atoms and its repeat, at the crystal's composition. r²SCAN relaxed the lowest candidates, and this is the lowest of those that ended soundly, or the simplest that ties with it."}, "in_the_perfect_crystal": [{"defect": "N on a site", "searched": {"PET-MAD": {"starts": 5, "forms": 1}, "r²SCAN": {"forms": 1}}, "forms": [{"form": "A", "N": {"neighbours_A": {"Ir": [1.96, 1.96, 1.96]}, "next_atom_beyond_those_A": 2.94, "Voronoi_volume_A3": 13.2, "from_the_nearest_Ir_site_A": 1.08, "Bader_charge_e": -0.76}, "over_the_lowest_form_eV": {"r²SCAN": 0.0}}], "lowest_form_over_the_lowest_state_of_N_here_eV": {"r²SCAN": 0.93, "PBEsol": 0.96, "RPBE": 0.81}}, {"defect": "N as an interstitial", "searched": {"PET-MAD": {"starts": 23, "forms": 2, "paths": 8}, "r²SCAN": {"forms": 2, "paths": 1}}, "forms": [{"form": "A", "N": {"neighbours_A": {"Ir": [1.9, 1.9, 1.9, 1.9]}, "next_atom_beyond_those_A": 3.2, "Voronoi_volume_A3": 10.3, "Bader_charge_e": -0.93}, "over_the_lowest_form_eV": {"r²SCAN": 0.0}}, {"form": "B", "N": {"neighbours_A": {"Ir": [2.04, 2.04, 2.04, 2.04, 2.04, 2.04]}, "next_atom_beyond_those_A": 3.37, "Voronoi_volume_A3": 8.5, "Bader_charge_e": -1.0}, "over_the_lowest_form_eV": {"r²SCAN": 1.35}}], "lowest_form_over_the_lowest_state_of_N_here_eV": {"r²SCAN": 0.0, "PBEsol": 0.0, "RPBE": 0.0}, "main_hops": [{"hop": 1, "between_forms": ["A", "B"], "atoms_that_move_A": [["N", 1.67]], "N_at_the_top": {"neighbours_A": {"Ir": [1.84, 1.84, 1.89]}, "next_atom_beyond_those_A": 2.37, "Voronoi_volume_A3": 9.4, "Bader_charge_e": -0.89}, "top_over_its_two_ends_eV": {"r²SCAN": [2.26, 0.91]}, "top_over_the_lowest_form_eV": {"r²SCAN": 2.26}}], "lowest_route_in_any_direction": {"hops_in_a_repeat": 2, "repeat_A": 2.72, "highest_hop": 1, "migration_barrier_eV": {"r²SCAN": 2.26, "PBEsol": 2.1, "RPBE": 2.01}}}], "at_the_boundary": [{"defect": "N on a site", "searched": {"PET-MAD": {"starts": 22, "forms": 11}, "r²SCAN": {"forms": 4}}, "forms": [{"form": "A", "N": {"height_A": 0.11, "neighbours_A": {"Ir": [1.98, 1.99, 1.99, 2.01]}, "next_atom_beyond_those_A": 3.21, "Voronoi_volume_A3": 13.3, "from_the_nearest_Ir_site_A": 1.57, "Bader_charge_e": -0.85}, "over_the_lowest_form_eV": {"r²SCAN": 0.0}}], "lowest_form_over_the_lowest_state_of_N_here_eV": {"r²SCAN": 0.22, "PBEsol": 0.42, "RPBE": 0.16}}, {"defect": "N as an interstitial", "searched": {"PET-MAD": {"starts": 69, "forms": 25, "paths": 433}, "r²SCAN": {"forms": 9, "paths": 11, "further_tops_looked_at": 22}}, "forms": [{"form": "A", "N": {"height_A": 0.18, "neighbours_A": {"Ir": [1.95, 2.02, 2.08, 2.09, 2.09]}, "next_atom_beyond_those_A": 3.24, "Voronoi_volume_A3": 10.8, "Bader_charge_e": -0.93}, "over_the_lowest_form_eV": {"r²SCAN": 0.0}}, {"form": "B", "N": {"height_A": 2.78, "neighbours_A": {"Ir": [1.9, 1.9, 1.92, 1.92]}, "next_atom_beyond_those_A": 3.13, "Voronoi_volume_A3": 10.4, "Bader_charge_e": -0.91}, "over_the_lowest_form_eV": {"r²SCAN": 0.09}}, {"form": "C", "N": {"height_A": 0.92, "neighbours_A": {"Ir": [1.93, 1.97, 1.98, 2.09, 2.09]}, "next_atom_beyond_those_A": 2.91, "Voronoi_volume_A3": 9.8, "Bader_charge_e": -0.97}, "over_the_lowest_form_eV": {"r²SCAN": 0.44}}, {"form": "D", "N": {"height_A": 0.32, "neighbours_A": {"Ir": [2.02, 2.03, 2.03, 2.14, 2.14]}, "next_atom_beyond_those_A": 2.57, "Voronoi_volume_A3": 9.7, "Bader_charge_e": -0.9}, "over_the_lowest_form_eV": {"r²SCAN": 0.6}}, {"form": "E", "N": {"height_A": 0.64, "neighbours_A": {"Ir": [2.0, 2.06, 2.06, 2.08, 2.08]}, "next_atom_beyond_those_A": 2.72, "Voronoi_volume_A3": 9.7, "Bader_charge_e": -0.9}, "over_the_lowest_form_eV": {"r²SCAN": 0.71}}], "lowest_form_over_the_lowest_state_of_N_here_eV": {"r²SCAN": 0.0, "PBEsol": 0.0, "RPBE": 0.0}, "main_hops": [{"hop": 1, "between_forms": ["D", "C"], "atoms_that_move_A": [["N", 0.83]], "N_at_the_top": {"height_A": 0.53, "neighbours_A": {"Ir": [2.04, 2.04, 2.07, 2.07, 2.19, 2.31]}, "next_atom_beyond_those_A": 2.95, "Voronoi_volume_A3": 9.6, "Bader_charge_e": -0.95}, "top_over_its_two_ends_eV": {"r²SCAN": [0.17, 0.33]}, "top_over_the_lowest_form_eV": {"r²SCAN": 0.77}}, {"hop": 2, "between_forms": ["E", "D"], "atoms_that_move_A": [["N", 0.92]], "N_at_the_top": {"height_A": 0.62, "neighbours_A": {"Ir": [2.0, 2.02, 2.03, 2.09]}, "next_atom_beyond_those_A": 2.35, "Voronoi_volume_A3": 9.8, "Bader_charge_e": -0.89}, "top_over_its_two_ends_eV": {"r²SCAN": [0.06, 0.17]}, "top_over_the_lowest_form_eV": {"r²SCAN": 0.77}}, {"hop": 3, "between_forms": ["A", "D"], "atoms_that_move_A": [["N", 1.51]], "N_at_the_top": {"height_A": 0.45, "neighbours_A": {"Ir": [2.02, 2.03, 2.06, 2.11]}, "next_atom_beyond_those_A": 2.37, "Voronoi_volume_A3": 9.8, "Bader_charge_e": -0.89}, "top_over_its_two_ends_eV": {"r²SCAN": [0.78, 0.18]}, "top_over_the_lowest_form_eV": {"r²SCAN": 0.78}}, {"hop": 4, "between_forms": ["E", "C"], "atoms_that_move_A": [["N", 2.45]], "N_at_the_top": {"height_A": 0.25, "neighbours_A": {"Ir": [1.83, 1.83, 1.83]}, "next_atom_beyond_those_A": 2.56, "Voronoi_volume_A3": 11.2, "Bader_charge_e": -0.87}, "top_over_its_two_ends_eV": {"r²SCAN": [0.74, 1.01]}, "top_over_the_lowest_form_eV": {"r²SCAN": 1.45}}], "lowest_route_along_[1-10]": {"hops_in_a_repeat": 2, "repeat_A": {"[1-10]": 2.72, "[11-1]": 0.0}, "highest_hop": 3, "migration_barrier_eV": {"r²SCAN": 0.78, "PBEsol": 0.62, "RPBE": 0.66}}, "lowest_route_along_[11-1]": {"hops_in_a_repeat": 6, "repeat_A": {"[1-10]": 0.0, "[11-1]": 6.66}, "highest_hop": 4, "migration_barrier_eV": {"r²SCAN": 1.45, "PBEsol": 1.57, "RPBE": 1.24}}}], "result": {"in the perfect crystal": {"carried_in_r²SCAN_by": "N as an interstitial", "activation_energy_eV": {"r²SCAN": 2.26, "PBEsol": 2.1, "RPBE": 2.01}}, "along [1-10]": {"carried_in_r²SCAN_by": "N as an interstitial", "activation_energy_eV": {"r²SCAN": 0.78, "PBEsol": 0.62, "RPBE": 0.66}}, "along [11-1]": {"carried_in_r²SCAN_by": "N as an interstitial", "activation_energy_eV": {"r²SCAN": 1.45, "PBEsol": 1.57, "RPBE": 1.24}}, "segregation_energy_eV_negative_if_bound": {"r²SCAN": -0.64, "PBEsol": -0.83, "RPBE": -0.59}, "easiest_top_over_the_lowest_state_in_the_perfect_crystal_eV": {"r²SCAN": 0.13, "PBEsol": -0.21, "RPBE": 0.07}, "easiest_direction_less_the_perfect_crystal_eV": {"r²SCAN": -1.49, "PBEsol": -1.49, "RPBE": -1.35}, "agreement": "The methods agree on the sign. In r²SCAN, PBEsol and RPBE the activation energy is lower along the boundary. They span 0.14 eV, or 9% of the largest.", "with_the_segregation_energy_counted": {"about": "That difference plus the segregation energy is the change in the activation energy of the flux of N, while it's dilute and in equilibrium with the perfect crystal. A strongly bound one soon fills its sites, and then gains less.", "easiest_direction_less_the_perfect_crystal_eV": {"r²SCAN": -2.13, "PBEsol": -2.32, "RPBE": -1.94}, "agreement": "The methods agree on the sign. In r²SCAN, PBEsol and RPBE that flux has a lower activation energy along the boundary. They span 0.38 eV, or 16% of the largest."}, "log10_rates": {"about": "The common logarithm of (kT/h) exp(−E/kT), per second, with that activation energy as E. The prefactor is assumed, and entropies and correlation are left out, so it may be off by a few powers of ten.", "at_100_C": {"easiest direction": {"r²SCAN": 2.4, "PBEsol": 4.5, "RPBE": 4.0, "spread": 2.1}, "perfect crystal": {"r²SCAN": -17.6, "PBEsol": -15.5, "RPBE": -14.3, "spread": 3.3}}, "at_400_C": {"easiest direction": {"r²SCAN": 7.3, "PBEsol": 8.5, "RPBE": 8.2, "spread": 1.2}, "perfect crystal": {"r²SCAN": -3.8, "PBEsol": -2.6, "RPBE": -1.9, "spread": 1.9}}}}, "structures": {"of": "N as an interstitial, at the boundary, relaxed in r²SCAN", "cell_A": [[5.4376, 6.6597, 0.0], [-5.4376, 6.6597, 0.0], [0.0, 0.0, 25.5687]], "boundary_at_z_A": 12.78, "symbols": "Ir Ir Ir Ir Ir Ir Ir Ir Ir Ir Ir Ir Ir Ir Ir Ir Ir Ir Ir Ir Ir Ir Ir Ir Ir Ir Ir Ir Ir Ir Ir Ir Ir Ir Ir Ir Ir Ir Ir Ir Ir Ir Ir Ir Ir Ir Ir Ir Ir Ir Ir Ir Ir Ir Ir Ir Ir Ir Ir Ir Ir Ir Ir Ir Ir Ir Ir Ir Ir Ir Ir Ir Ir Ir Ir Ir Ir Ir Ir Ir Ir Ir Ir Ir Ir Ir Ir Ir Ir Ir Ir Ir Ir Ir Ir Ir Ir Ir Ir Ir Ir Ir Ir Ir Ir Ir Ir Ir Ir Ir Ir Ir Ir Ir Ir Ir Ir Ir Ir Ir Ir Ir Ir Ir Ir Ir Ir Ir N", "lowest_form_A": [[-0.68, 8.27, 0.54], [-2.04, 12.76, 1.37], [-2.04, 9.43, 24.2], [-0.68, 11.6, 25.03], [2.04, 1.61, 0.54], [0.68, 6.1, 1.37], [0.68, 2.77, 24.2], [2.04, 4.94, 25.03], [2.04, 8.27, 0.54], [0.68, 12.76, 1.37], [0.68, 9.43, 24.2], [2.04, 11.6, 25.03], [4.76, 8.27, 0.54], [3.4, 12.76, 1.37], [3.4, 9.43, 24.2], [4.76, 11.6, 25.03], [-0.68, 10.52, 2.01], [-2.04, 8.32, 2.84], [-0.68, 12.74, 3.69], [-2.04, 10.52, 4.39], [-0.68, 8.3, 5.2], [-2.04, 12.75, 6.02], [-0.68, 10.51, 6.74], [-2.04, 8.3, 7.55], [-0.68, 12.72, 8.36], [-2.05, 10.51, 9.1], [-0.69, 8.3, 9.92], [-2.04, 12.73, 10.75], [-0.68, 10.51, 11.42], [-2.04, 8.33, 12.23], [-2.01, 11.78, 13.33], [-0.71, 7.3, 14.22], [-2.05, 9.52, 14.8], [-0.68, 11.7, 15.64], [-2.04, 7.28, 16.52], [-0.68, 9.49, 17.2], [-2.04, 11.69, 18.01], [-0.68, 7.24, 18.85], [-2.04, 9.47, 19.55], [-0.68, 11.68, 20.36], [-2.04, 7.23, 21.19], [-0.68, 9.44, 21.88], [-2.04, 11.66, 22.73], [-0.68, 7.2, 23.57], [2.04, 3.86, 2.01], [0.68, 1.66, 2.84], [2.04, 6.08, 3.69], [0.68, 3.86, 4.39], [2.04, 1.65, 5.21], [0.68, 6.09, 6.02], [2.04, 3.85, 6.75], [0.68, 1.63, 7.55], [2.04, 6.08, 8.36], [0.68, 3.86, 9.08], [2.05, 1.6, 9.89], [0.68, 6.12, 10.68], [2.06, 3.86, 11.45], [0.68, 1.52, 12.17], [0.68, 5.38, 13.21], [2.05, 0.6, 14.19], [0.68, 2.81, 14.89], [2.04, 5.06, 15.64], [0.68, 0.62, 16.51], [2.04, 2.84, 17.21], [0.68, 5.04, 18.01], [2.03, 0.58, 18.85], [0.68, 2.82, 19.54], [2.04, 5.02, 20.37], [0.68, 0.57, 21.19], [2.04, 2.78, 21.88], [0.68, 5.0, 22.73], [2.04, 0.54, 23.57], [2.04, 10.52, 2.01], [0.68, 8.32, 2.83], [2.04, 12.74, 3.69], [0.68, 10.52, 4.39], [2.04, 8.3, 5.2], [0.68, 12.75, 6.02], [2.03, 10.51, 6.74], [0.68, 8.29, 7.54], [2.04, 12.72, 8.36], [0.68, 10.5, 9.07], [2.04, 8.3, 9.92], [0.68, 12.71, 10.72], [2.03, 10.51, 11.42], [0.68, 8.34, 12.24], [0.68, 11.75, 13.33], [2.06, 7.31, 14.22], [0.68, 9.52, 14.81], [2.04, 11.7, 15.64], [0.68, 7.27, 16.51], [2.04, 9.49, 17.2], [0.68, 11.7, 18.01], [2.04, 7.24, 18.85], [0.68, 9.47, 19.54], [2.04, 11.68, 20.36], [0.68, 7.23, 21.19], [2.04, 9.44, 21.88], [0.68, 11.66, 22.73], [2.04, 7.2, 23.57], [4.76, 10.52, 2.01], [3.4, 8.32, 2.84], [4.76, 12.74, 3.69], [3.4, 10.52, 4.39], [4.76, 8.31, 5.21], [3.4, 12.75, 6.02], [4.76, 10.51, 6.75], [3.39, 8.3, 7.55], [4.75, 12.74, 8.36], [3.4, 10.51, 9.1], [4.74, 8.26, 9.89], [3.4, 12.73, 10.75], [4.74, 10.52, 11.45], [3.39, 8.33, 12.23], [3.36, 11.78, 13.33], [4.74, 7.26, 14.19], [3.41, 9.52, 14.8], [4.75, 11.72, 15.64], [3.4, 7.28, 16.52], [4.75, 9.5, 17.21], [3.4, 11.69, 18.01], [4.76, 7.24, 18.85], [3.39, 9.47, 19.55], [4.76, 11.68, 20.36], [3.4, 7.23, 21.19], [4.76, 9.44, 21.88], [3.4, 11.66, 22.73], [4.76, 7.19, 23.57], [0.68, 3.44, 12.97]], "top_of_the_easiest_route_A": [[-0.68, 8.27, 0.54], [-2.04, 12.76, 1.37], [-2.04, 9.43, 24.2], [-0.68, 11.6, 25.03], [2.04, 1.61, 0.54], [0.68, 6.1, 1.37], [0.68, 2.77, 24.2], [2.04, 4.94, 25.03], [2.04, 8.27, 0.54], [0.68, 12.76, 1.37], [0.68, 9.43, 24.2], [2.04, 11.6, 25.03], [4.76, 8.27, 0.54], [3.4, 12.76, 1.37], [3.4, 9.43, 24.2], [4.76, 11.6, 25.03], [-0.68, 10.52, 2.01], [-2.03, 8.32, 2.84], [-0.68, 12.75, 3.69], [-2.03, 10.53, 4.39], [-0.67, 8.32, 5.21], [-2.03, 12.76, 6.02], [-0.67, 10.53, 6.74], [-2.03, 8.32, 7.56], [-0.67, 12.76, 8.37], [-2.04, 10.54, 9.09], [-0.66, 8.3, 9.92], [-2.02, 12.78, 10.74], [-0.66, 10.53, 11.41], [-1.98, 8.29, 12.19], [-1.98, 11.84, 13.31], [-0.67, 7.22, 14.17], [-2.08, 9.51, 14.66], [-0.68, 11.68, 15.64], [-2.05, 7.24, 16.49], [-0.72, 9.46, 17.17], [-2.05, 11.67, 18.01], [-0.69, 7.22, 18.83], [-2.05, 9.46, 19.54], [-0.69, 11.66, 20.36], [-2.05, 7.22, 21.18], [-0.69, 9.43, 21.88], [-2.04, 11.66, 22.73], [-0.68, 7.19, 23.56], [2.04, 3.86, 2.01], [0.68, 1.66, 2.84], [2.04, 6.09, 3.69], [0.68, 3.87, 4.39], [2.04, 1.66, 5.21], [0.69, 6.1, 6.02], [2.05, 3.87, 6.74], [0.68, 1.65, 7.55], [2.05, 6.1, 8.37], [0.69, 3.88, 9.08], [2.05, 1.63, 9.88], [0.69, 6.12, 10.75], [2.06, 3.93, 11.42], [0.69, 1.67, 12.23], [0.65, 5.13, 13.32], [2.05, 0.51, 14.19], [0.63, 2.82, 14.85], [2.04, 5.06, 15.65], [0.67, 0.59, 16.5], [2.02, 2.8, 17.22], [0.67, 5.02, 18.01], [2.03, 0.56, 18.83], [0.67, 2.8, 19.54], [2.03, 5.01, 20.36], [0.67, 0.56, 21.18], [2.04, 2.77, 21.88], [0.68, 5.0, 22.73], [2.04, 0.53, 23.56], [2.04, 10.52, 2.01], [0.68, 8.32, 2.84], [2.04, 12.75, 3.69], [0.69, 10.53, 4.39], [2.05, 8.32, 5.2], [0.69, 12.76, 6.02], [2.04, 10.53, 6.75], [0.69, 8.31, 7.55], [2.05, 12.75, 8.37], [0.69, 10.54, 9.08], [2.05, 8.32, 9.93], [0.69, 12.76, 10.76], [2.05, 10.54, 11.41], [0.69, 8.36, 12.23], [0.68, 11.72, 13.33], [2.03, 7.28, 14.18], [0.64, 9.48, 14.8], [2.02, 11.64, 15.65], [0.67, 7.25, 16.5], [2.02, 9.46, 17.2], [0.67, 11.67, 18.01], [2.03, 7.22, 18.84], [0.67, 9.45, 19.55], [2.03, 11.67, 20.36], [0.67, 7.22, 21.18], [2.03, 9.43, 21.88], [0.68, 11.66, 22.73], [2.04, 7.19, 23.57], [4.76, 10.52, 2.01], [3.4, 8.32, 2.84], [4.76, 12.75, 3.69], [3.4, 10.53, 4.39], [4.76, 8.32, 5.21], [3.4, 12.76, 6.02], [4.77, 10.53, 6.75], [3.41, 8.31, 7.56], [4.77, 12.75, 8.37], [3.41, 10.53, 9.07], [4.77, 8.3, 9.93], [3.41, 12.75, 10.75], [4.75, 10.54, 11.4], [3.41, 8.36, 12.24], [3.4, 11.71, 13.33], [4.74, 7.24, 14.18], [3.39, 9.47, 14.81], [4.73, 11.68, 15.66], [3.39, 7.25, 16.5], [4.74, 9.46, 17.21], [3.39, 11.67, 18.01], [4.75, 7.22, 18.83], [3.38, 9.46, 19.56], [4.75, 11.67, 20.36], [3.39, 7.22, 21.18], [4.76, 9.43, 21.87], [3.4, 11.66, 22.73], [4.76, 7.19, 23.56], [1.81, 3.06, 13.24]]}, "run_times": ["search for forms and paths on the learned potential PET-MAD, 21 runs (108 to 129 atoms): 1 to 1,155 s each on 8 vCPUs (AMD EPYC, AMD EPYC 9755, Intel Xeon).", "search for forms and paths on the learned potential PET-MAD, 3 runs (128 to 129 atoms): 19 to 3,553 s each on 16 vCPUs (AMD EPYC, AMD EPYC 9755).", "r²SCAN relaxations of forms, paths and saddles in the DFT code, 37 runs (128 to 129 atoms): 108 to 2,152 s each on 16 vCPUs (AMD EPYC, AMD EPYC 9755, Intel Xeon, Intel Xeon 6975P-C, Intel Xeon Platinum 8488C).", "force constants on the learned potential PET-MAD, from which DFT's optimiser starts (128 atoms): 45 s on 8 vCPUs (AMD EPYC 9755).", "r²SCAN relaxations of forms, paths and saddles in the DFT code, 7 runs (128 to 129 atoms): 9 to 40 s each on one H100.", "r²SCAN single point, with a search for lower electronic states, in the DFT code, 14 runs (108 to 129 atoms): 39 to 68 s each on one H100.", "PBEsol stresses of the perfect crystal, for its lattice, in the DFT code (1 atoms): 5 s on 16 vCPUs (AMD EPYC).", "PBEsol single point, with a search for lower electronic states, in the DFT code, 7 runs (108 to 129 atoms): 26 to 34 s each on one H100.", "RPBE stresses of the perfect crystal, for its lattice, in the DFT code (1 atoms): 5 s on 16 vCPUs (AMD EPYC).", "RPBE single point, with a search for lower electronic states, in the DFT code, 7 runs (108 to 129 atoms): 23 to 33 s each on one H100.", "r²SCAN single point, with a search for lower electronic states, in the DFT code, 2 runs (108 to 128 atoms): 49 to 52 s each on one H200.", "PBEsol single point, with a search for lower electronic states, in the DFT code (128 atoms): 652 s on 16 vCPUs (Intel Xeon).", "RPBE single point, with a search for lower electronic states, in the DFT code (128 atoms): 630 s on 16 vCPUs (Intel Xeon).", "r²SCAN relaxations of forms, paths and saddles in the DFT code, 4 runs (108 to 109 atoms): 293 to 2,140 s each on 8 vCPUs (AMD EPYC, Intel Xeon).", "PBEsol single point, with a search for lower electronic states, in the DFT code (108 atoms): 20 s on one H200.", "RPBE single point, with a search for lower electronic states, in the DFT code (108 atoms): 27 s on one H200."]}